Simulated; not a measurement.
{"series": "Wet etching by H₂F₃⁻, with 3 further water molecules: Si–SiH₃, with H or OH on the centre", "what_changes": "the number of OH groups on the centre", "about": "These values are gathered from the members' own records, and the series may have further members that aren't given here. A pair of members is compared in the methods that have both. The methods disagree on it if two put it in opposite orders, each by more than any stated margin, and it's otherwise too close to tell if one is within that margin. Signs are counted likewise. A percentage is null where the mean size is within the margin. Agreement between methods doesn't show that they're right.", "quantities": [{"quantity": "the free-energy barrier at 25 °C, in kJ/mol, as the largest rise from the separate reactants, their complex or an intermediate", "methods_and_checks": ["Each cluster is a free molecule, whose name gives the bond that breaks after a dash, or as atoms 1 and 2 of its SMILES, and one step's rate isn't a film's etch rate. The functionals' values are def2-TZVPD single points by PySCF 2.15.1, in SMD water unless another continuum is named, on B3LYP-D4's structures, which a learned potential proposed, and with B3LYP-D4's vibrations. Any CCSD(T) is Psi4 1.11's DLPNO, with MP2's correction to the basis limit and ωB97M-V's solvation. The separate reactants are the cluster alone, and the etchant with its waters, each at 1 mol/L but for water, which is pure. Every method's barrier is along the path whose top is the lowest found by ωB97M-V, though it may start from a minimum beside that path, and every method's highest free energy is on that same path, which needn't be the lowest by the other methods. These calculations missed their check against measurements. ωB97M-V's barriers are 13 kJ/mol (17%) off on average for molecules in water, and order 49 of 53 clearly different pairs rightly, but its differences are about as far off as the measured ones are large. Against films' etch rates it's 27 kJ/mol (30%) off for Si, Ge and their compounds, and 44 (54%) too low for metals' oxides. It orders only 24 of 35 clear pairs of films rightly, and wrongly makes nitride faster than silica in dilute HF, and Ge slower than Si in H₂O₂."], "members": [{"member": "SiH₃–SiH₃", "note": "Associative.", "ωB97M-V": 89.8, "PBE0-D3(BJ)": 95.9, "r²SCAN-D4": 86.3, "LC-ωPBE-D3(BJ)": 107.3, "CCSD(T)": 103.6, "ωB97M-V in C-PCM": 98.6}, {"member": "Si(OH)₃–SiH₃", "note": "Associative.", "ωB97M-V": 50.9, "PBE0-D3(BJ)": 54.8, "r²SCAN-D4": 47.8, "LC-ωPBE-D3(BJ)": 76.4, "CCSD(T)": 57.5, "ωB97M-V in C-PCM": 54.4}], "agreement": {"margin": 4.0, "all methods": {"on_each_member's_sign": {"agree": 2, "disagree": 0}, "on_each_pair's_order": {"agree": 1, "disagree": 0}}, "PBE0-D3(BJ) against ωB97M-V": {"on_each_member's_sign": {"agree": 2, "disagree": 0}, "on_each_pair's_order": {"agree": 1, "disagree": 0}, "mean_difference": 5.0, "mean_absolute_difference_as_percent_of_the_mean_size": 7.1, "mean_absolute_difference_in_changes_between_members_as_percent_of_their_mean_size": 5.7}, "r²SCAN-D4 against ωB97M-V": {"on_each_member's_sign": {"agree": 2, "disagree": 0}, "on_each_pair's_order": {"agree": 1, "disagree": 0}, "mean_difference": -3.3, "mean_absolute_difference_as_percent_of_the_mean_size": 4.7, "mean_absolute_difference_in_changes_between_members_as_percent_of_their_mean_size": 1.0}, "LC-ωPBE-D3(BJ) against ωB97M-V": {"on_each_member's_sign": {"agree": 2, "disagree": 0}, "on_each_pair's_order": {"agree": 1, "disagree": 0}, "mean_difference": 21.5, "mean_absolute_difference_as_percent_of_the_mean_size": 30.6, "mean_absolute_difference_in_changes_between_members_as_percent_of_their_mean_size": 20.6}, "CCSD(T) against ωB97M-V": {"on_each_member's_sign": {"agree": 2, "disagree": 0}, "on_each_pair's_order": {"agree": 1, "disagree": 0}, "mean_difference": 10.2, "mean_absolute_difference_as_percent_of_the_mean_size": 14.5, "mean_absolute_difference_in_changes_between_members_as_percent_of_their_mean_size": 18.5}, "ωB97M-V in C-PCM against ωB97M-V": {"on_each_member's_sign": {"agree": 2, "disagree": 0}, "on_each_pair's_order": {"agree": 1, "disagree": 0}, "mean_difference": 6.15, "mean_absolute_difference_as_percent_of_the_mean_size": 8.7, "mean_absolute_difference_in_changes_between_members_as_percent_of_their_mean_size": 13.6}}}, {"quantity": "the path's highest free energy above the separate reactants at 25 °C, in kJ/mol", "methods_and_checks": ["Each cluster is a free molecule, whose name gives the bond that breaks after a dash, or as atoms 1 and 2 of its SMILES, and one step's rate isn't a film's etch rate. The functionals' values are def2-TZVPD single points by PySCF 2.15.1, in SMD water unless another continuum is named, on B3LYP-D4's structures, which a learned potential proposed, and with B3LYP-D4's vibrations. Any CCSD(T) is Psi4 1.11's DLPNO, with MP2's correction to the basis limit and ωB97M-V's solvation. The separate reactants are the cluster alone, and the etchant with its waters, each at 1 mol/L but for water, which is pure. Every method's barrier is along the path whose top is the lowest found by ωB97M-V, though it may start from a minimum beside that path, and every method's highest free energy is on that same path, which needn't be the lowest by the other methods. These calculations missed their check against measurements. ωB97M-V's barriers are 13 kJ/mol (17%) off on average for molecules in water, and order 49 of 53 clearly different pairs rightly, but its differences are about as far off as the measured ones are large. Against films' etch rates it's 27 kJ/mol (30%) off for Si, Ge and their compounds, and 44 (54%) too low for metals' oxides. It orders only 24 of 35 clear pairs of films rightly, and wrongly makes nitride faster than silica in dilute HF, and Ge slower than Si in H₂O₂."], "members": [{"member": "SiH₃–SiH₃", "ωB97M-V": 89.8, "PBE0-D3(BJ)": 95.9, "r²SCAN-D4": 86.3, "LC-ωPBE-D3(BJ)": 107.3, "CCSD(T)": 103.6, "ωB97M-V in C-PCM": 98.6}, {"member": "Si(OH)₃–SiH₃", "ωB97M-V": 50.9, "PBE0-D3(BJ)": 54.8, "r²SCAN-D4": 47.4, "LC-ωPBE-D3(BJ)": 76.4, "CCSD(T)": 57.5, "ωB97M-V in C-PCM": 54.4}], "agreement": {"margin": 4.0, "all methods": {"on_each_member's_sign": {"agree": 2, "disagree": 0}, "on_each_pair's_order": {"agree": 1, "disagree": 0}}, "PBE0-D3(BJ) against ωB97M-V": {"on_each_member's_sign": {"agree": 2, "disagree": 0}, "on_each_pair's_order": {"agree": 1, "disagree": 0}, "mean_difference": 5.0, "mean_absolute_difference_as_percent_of_the_mean_size": 7.1, "mean_absolute_difference_in_changes_between_members_as_percent_of_their_mean_size": 5.7}, "r²SCAN-D4 against ωB97M-V": {"on_each_member's_sign": {"agree": 2, "disagree": 0}, "on_each_pair's_order": {"agree": 1, "disagree": 0}, "mean_difference": -3.5, "mean_absolute_difference_as_percent_of_the_mean_size": 5.0, "mean_absolute_difference_in_changes_between_members_as_percent_of_their_mean_size": 0.0}, "LC-ωPBE-D3(BJ) against ωB97M-V": {"on_each_member's_sign": {"agree": 2, "disagree": 0}, "on_each_pair's_order": {"agree": 1, "disagree": 0}, "mean_difference": 21.5, "mean_absolute_difference_as_percent_of_the_mean_size": 30.6, "mean_absolute_difference_in_changes_between_members_as_percent_of_their_mean_size": 20.6}, "CCSD(T) against ωB97M-V": {"on_each_member's_sign": {"agree": 2, "disagree": 0}, "on_each_pair's_order": {"agree": 1, "disagree": 0}, "mean_difference": 10.2, "mean_absolute_difference_as_percent_of_the_mean_size": 14.5, "mean_absolute_difference_in_changes_between_members_as_percent_of_their_mean_size": 18.5}, "ωB97M-V in C-PCM against ωB97M-V": {"on_each_member's_sign": {"agree": 2, "disagree": 0}, "on_each_pair's_order": {"agree": 1, "disagree": 0}, "mean_difference": 6.15, "mean_absolute_difference_as_percent_of_the_mean_size": 8.7, "mean_absolute_difference_in_changes_between_members_as_percent_of_their_mean_size": 13.6}}}]}